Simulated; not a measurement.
{"reaction": "Rh(EtCp)(CO)2 + NH2 → Rh(cyclo[C(CHCH3)CHCHCHCH])(CO)2 + NH3", "what": "Abstraction in the gas: NH2 takes H from C.", "abbreviations": {"EtCp": "ethylcyclopentadienyl, C7H9"}, "about": "One reaction of two uncharged molecules in the gas. The first is a precursor for atomic layer or chemical vapour deposition, a fragment of one or the product of its earlier exchanges, and the other a co-reactant, etchant, by-product or radical that it may meet. Such reactions run where doses overlap, and are only analogues of those on a surface. The reaction was listed by rule, so the same pair may react faster in another way, and its molecules may never have been made. Each is taken as a monomer, though some, such as BH3 and many of Al's, dimerise. Formulas show which atoms are joined, and no multiple bonds.", "method": {"program": "PySCF 2.15.1, in Gaussian basis sets with density fitting. Elements beyond Kr have scalar-relativistic core potentials, and lighter ones no relativity.", "search": "The learned potential OrbMol-v2 searched each molecule's shapes, conformers and spins. It sought the path from random guesses with the bonds half made, and by drawing the free molecules together, and followed each saddle down on both sides. Isomers of one complex are taken to interconvert freely.", "structures": "The lowest few forms of each molecule and the lowest path's saddles were relaxed in ωB97X-D3(BJ), in def2-TZVP with def2-SVP on C and H. So were that path's intermediates, and the reactants' complex and the deepest one where the potential binds them by over 34 kJ/mol, in one whole spin. That functional also gave the harmonic vibrations (by finite differences), the dipoles, the Mayer bond orders and the Hirshfeld charges, whose free atoms are spherical, spin-restricted Hartree–Fock ones.", "energies": "Single points on those structures in def2-TZVPD, with no counterpoise correction. ωB97M-V is the main method, and each molecule has the spin that is lowest in it. Open shells are unrestricted, and so is a singlet saddle, pair's complex or molecule with a partly filled d shell, where ωB97X-D3(BJ) finds that lower. Those states were tested for stability only in that functional, from which the others start. The d⁰ molecules of Cr, Ru and Os were tested too, unless a doubt says otherwise, but are taken as open shells only where all four functionals prefer that by 8 kJ/mol or more, since exact exchange favours it. Other singlet molecules are restricted and untested. r²SCAN has no exact exchange, and usually puts barriers too low. Spin–orbit coupling is left out, but for the levels of free O, OH and halogen atoms, which are from separate first-order PBE0 runs in our DFT code.", "thermal_terms": "Ideal gases at 1 bar, of rigid rotors with unscaled harmonic vibrations, each in one conformer. The entropy of modes under about 100 cm⁻¹ is damped by Grimme's formula. All the methods share these terms.", "rates": "Transition-state theory from the free reactants over each saddle, with Eckart's tunnelling. That is in series with their meeting, as hard spheres 5 Å across, and with the products' parting, by detailed balance with such a meeting (or for a single product, with its falling apart at kT/h). They're forward rates, in the limit of high pressure, with any complex in a steady state. An error of 10 kJ/mol changes one eightfold at 300 °C. The shared entropies' error can be tenfold too, and isn't in the spread."}, "known_errors": ["Against measurements on small molecules, ωB97M-V missed three of our five marks. Its reaction enthalpies are off by 7 kJ/mol on average (8%) in 27 cases with no transition metal, which passed, and by 20 (24%) in 14 with one, which missed. Its 16 rates of abstraction are off threefold on average, which passed. Its 12 other rates are off twentyfold, and their changes between like cases by 106%, which missed. The worst are its only two of transition metals: Ti(NMe2)4 with NH3 is ten million times too slow, for no known reason, and Fe(CO)4 with H2, which changes spin, 20,000 times too fast. Its 20 activation energies are off by 7 kJ/mol (42%), which missed. In that order CCSD(T), which lacks that Ti case, is off by 6%, 16%, elevenfold, eightfold and 21%. Four more cases have no calculated rate. Nearly all the rates are of silanes and germanes, and none is of Mo, W, Ru, Rh or Ir, nor of an exchange between centres, a silylation, an addition to an oxo or a transfer of O.", "In 47 random cases with a rate, most of them small, a separate search from other random starts gave one over ten times higher in 1 (2%), by 300,000 times, and over ten times lower in 2.", "DFT refines only the potential's lowest saddle for a stage, unless that fails. "], "molecules": {"Rh(EtCp)(CO)2": {"spin": "singlet", "reacting_bonds": ["C–H 1.10 Å, order 0.94"], "charges_e": ["Rh +0.21", "C -0.07"], "dipole_D": 2.66, "symmetry_number": 1}, "NH2": {"spin": "doublet", "dipole_D": 1.95, "symmetry_number": 2}, "Rh(cyclo[C(CHCH3)CHCHCHCH])(CO)2": {"spin": "doublet", "charges_e": ["Rh +0.21"], "dipole_D": 2.26, "symmetry_number": 1}, "NH3": {"spin": "singlet", "reacting_bonds": ["N–H 1.01 Å, order 1.00"], "charges_e": ["N -0.33"], "dipole_D": 1.7, "symmetry_number": 3}}, "reaction_enthalpy_at_298_K_kJ_mol": {"ωB97M-V": -77.6, "PW6B95-D3(BJ)": -87.5, "PBE0-D3(BJ)": -84.6, "r²SCAN-D4": -88.4, "range": "10.8 kJ/mol, 13% of their mean size", "signs": "agree"}, "of_which_zero_point_kJ_mol": 2.1, "reaction_entropy_at_298_K_J_mol_K": 7.9, "ωB97M-V_reaction_free_energy_at_1_bar_kJ_mol": {"100 °C": -80.4, "200 °C": -81.1, "300 °C": -81.7, "400 °C": -82.4}, "paths": [{"whole_spin": "doublet", "tries": 224, "path": "The lowest found. A lower one may exist.", "stages": [{"saddle_between": "the reactants' complex and the products' complex, by descents on the potential, whose saddle is like this one", "imaginary_mode_cm-1": "1655i", "enthalpy_over_the_free_reactants_at_298_K_kJ_mol": {"ωB97M-V": 21.9, "PW6B95-D3(BJ)": 11.1, "PBE0-D3(BJ)": 3.3, "r²SCAN-D4": -4.3, "range": "26.2 kJ/mol, 258% of their mean size", "signs": "differ"}, "of_which_zero_point_kJ_mol": -3.2, "entropy_at_298_K_J_mol_K": -134.8, "parting": ["C–H 1.26 Å, order 0.59"], "forming": ["N–H 1.35 Å, order 0.47"], "charge_on_the_first_reactants_atoms_e": 0.1, "spin_on_them": 0.42, "structure_Å": "Rh 0.00 0.00 0.00; C 1.10 2.78 3.49; H 0.84 3.56 2.76; H 0.32 2.77 4.27; H 2.05 3.08 3.96; C 1.24 1.42 2.83; H 2.14 1.59 1.97; H 1.64 0.65 3.51; C 0.03 0.92 2.12; C -0.82 1.66 1.24; H -0.70 2.71 0.98; C -1.95 0.83 0.86; H -2.78 1.14 0.24; C -1.74 -0.44 1.41; H -2.39 -1.31 1.30; C -0.49 -0.41 2.13; H -0.06 -1.24 2.70; C 0.45 0.86 -1.59; O 0.72 1.41 -2.56; C 0.85 -1.57 -0.56; O 1.36 -2.53 -0.88; N 3.05 1.70 0.98; H 3.86 1.26 1.43; H 2.63 0.96 0.42"}], "lowest_complexes_found": [{"what": "the reactants' complex", "enthalpy_over_the_free_reactants_at_298_K_kJ_mol": {"ωB97M-V": -12.8, "PW6B95-D3(BJ)": -18.7, "PBE0-D3(BJ)": -15.2, "r²SCAN-D4": -21.5, "range": "8.7 kJ/mol, 51% of their mean size", "signs": "agree"}, "entropy_at_298_K_J_mol_K": -127.4, "parting": ["C–H 1.10 Å, order 0.93"], "forming": ["N–H 2.85 Å, order 0.00"], "other_bonds_between_the_two": ["Rh–N 2.97 Å, order 0.13"], "charge_on_the_first_reactants_atoms_e": 0.07, "spin_on_them": 0.14}]}], "rates": {"°C": [100, 200, 300, 400], "log10_rate_constant_cm3_per_molecule_and_s": {"ωB97M-V": [-15.8, -15.3, -14.9, -14.5], "PW6B95-D3(BJ)": [-14.5, -14.2, -13.9, -13.7], "PBE0-D3(BJ)": [-13.6, -13.5, -13.3, -13.2], "r²SCAN-D4": [-12.9, -12.9, -12.8, -12.7], "range": [2.9, 2.4, 2.1, 1.8]}, "ωB97M-V_log10_chance_per_collision": [-6.6, -6.1, -5.7, -5.4], "ωB97M-V_limited_at_300_°C_by": "a saddle", "ωB97M-V_tunnelling_factor_at_the_highest_saddle": [5.4, 2.8, 2.0, 1.7]}, "run_times": ["search over shapes, conformers and spins, with the learned potential OrbMol-v2, 4 runs (3 to 21 atoms): 9 to 160 s each on 4 vCPUs (AMD EPYC).", "ωB97X-D3(BJ) relaxations and vibrations, and single points in four functionals, in PySCF, 2 runs (20 to 21 atoms): 4,668 to 8,826 s each on 8 vCPUs (AMD EPYC).", "ωB97X-D3(BJ) relaxations and vibrations, and single points in four functionals, in PySCF, 2 runs (3 to 4 atoms): 12 to 16 s each on 4 vCPUs (AMD EPYC).", "search for a reaction's path, with the learned potential OrbMol-v2, 2 runs (24 atoms): 625 to 948 s each on 16 vCPUs (AMD EPYC, Intel Xeon).", "ωB97X-D3(BJ) saddle search and vibrations, and single points in four functionals, in PySCF (24 atoms): 4,541 s on 16 vCPUs (AMD EPYC).", "ωB97X-D3(BJ) relaxation of a complex, its vibrations, and single points in four functionals, in PySCF (24 atoms): 5,452 s on 16 vCPUs (Intel Xeon)."]}